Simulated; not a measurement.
{"formula": "AgAu2F12", "space_group": "P-1", "property": "orbital make-up of the electronic states", "method": {"name": "r²SCAN+rVV10, with Löwdin's projections of the states", "program": "our DFT code", "known_error": "In our tests on 61 crystals, our DFT code and VASP agreed within 0.05 eV on a centre and 1 point on a share nine times in ten, but another choice of orbitals often changes a share by 10 to 60% of itself, and typically moves a centre by 0.1 eV, or by 0.3 for an early metal's d and 0.7 for a metal's p."}, "notes": ["Our DFT code projects the states on free atoms' orbitals, made orthogonal by Löwdin's method, and our own script averages over energy, so counts and shares are approximate.", "A shell's centre is the mean energy of the middle 80% of its filled states, over all its element's atoms, and its marks are the means around their 10% and 90% points. Its count includes its share of the bonds, so a formally empty shell has one too.", "What a shell has below the lowest energy that is counted, as in the 2s bands of N, O and F, is left out, so its count can be short.", "Energies are from the valence-band top, and states are counted down to −12 eV. A shell may have gaps between its marks, so its centre is a mean and needn't be a level. Weight in a distant band can pull a mark far out, and the centre too.", "The shares of the highest filled and the lowest empty state are means over any states that are degenerate with them. Those within 0.3 eV can differ, since a flatter band nearby can outweigh that state.", "The rest of the states lies in shells that aren't named, such as most elements' outer s, or in no orbital, as between the atoms. Most metals' empty p shells aren't projected on, so their neighbours' counts and shares take in part of that weight.", "These states are calculated without spin–orbit coupling, which would split Au 5d.", "The remaining notes are on the crystal's structure and ground state.", "Without a U, the gap in r²SCAN+rVV10 of a compound with moments on an open d shell can be several times too narrow.", "r²SCAN+rVV10 can choose the wrong magnetic order, or give one to a crystal that really has none."], "caution": "The crystal's structure or ground state is in some doubt; see the notes after the results.", "values": {"filled_shells": {"Ag 4d": {"electrons_per_atom": 9.2, "centre_eV": -2.32, "lower_mark_eV": -4.7, "upper_mark_eV": -0.5}, "Au 5d": {"electrons_per_atom": 7.9, "centre_eV": -5.37, "lower_mark_eV": -7.2, "upper_mark_eV": -0.7}, "F 2p": {"electrons_per_atom": 5.5, "centre_eV": -2.65, "lower_mark_eV": -6.1, "upper_mark_eV": -0.7}}, "shares_within_0.3_eV_of_the_valence_band_top_percent": {"F 2p": 60, "Ag 4d": 25, "Au 5d": 13, "the rest": 1}, "shares_within_0.3_eV_of_the_conduction_band_bottom_percent": {"Ag 4d": 54, "F 2p": 38, "Au 5d": 6, "the rest": 3}, "shares_of_the_highest_filled_state_percent": {"F 2p": 51, "Ag 4d": 38, "Au 5d": 9, "the rest": 2}, "shares_of_the_lowest_empty_state_percent": {"Ag 4d": 51, "F 2p": 39, "Au 5d": 7, "the rest": 3}}, "structure": {"cell": {"a": 5.028, "b": 5.385, "c": 8.363, "alpha": 75.94, "beta": 90.12, "gamma": 68.28}, "sites": [["Ag", "1a", 0, 0, 0], ["Au", "2i", 0.2489, 0.5201, 0.742], ["F", "2i", 0.1484, 0.2532, 0.2817], ["F", "2i", 0.1872, 0.2826, 0.6279], ["F", "2i", 0.2078, 0.2806, 0.9515], ["F", "2i", 0.2981, 0.7523, 0.5477], ["F", "2i", 0.317, 0.755, 0.8698], ["F", "2i", 0.3465, 0.7084, 0.2247]], "relaxed_in": "r²SCAN+rVV10", "starting_structure": "a guess, made by putting other elements into another crystal's structure, and relaxing or resizing it with learned potentials"}, "ground_state": {"method": "r²SCAN+rVV10", "program": "our DFT code", "energy_above_hull_meV_per_atom": 0, "magnetic_order": "antiferromagnetic", "kind_of_order_is_decided_in_this_method": false}, "notes_on_the_results": {"notes": ["The remaining notes are on the crystal's structure and ground state.", "The magnetic order is undecided, since the lowest states are too close to rank with confidence.", "The gap depends on the order: in r²SCAN+rVV10 and on the same k-points, another state, with a net moment of 1.0 μB per formula unit, has a gap that is 0.06 eV narrower."]}, "run_times": {"this_property": ["Our DFT code, r²SCAN+rVV10 single point with density of states (30 atoms, 96 k-points, 462-point k-mesh for the density of states, spin-polarised): 4.0 min on 16 vCPUs (AMD EPYC)."]}}